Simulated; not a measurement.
{"formula": "KAtO3", "space_group": "R3m", "property": "Bader charges", "method": {"name": "r²SCAN, with Bader's analysis of the density", "program": "our DFT code", "known_error": "In our tests on over 100 crystals, our DFT code's and VASP's mean charges of an element differed by 0.01 e in the median, and by about 0.3 e at most, in perchlorates, where our DFT code's match a calculation with all the electrons."}, "notes": ["A Bader charge is not an oxidation state: in a salt it's usually smaller, and in an alloy it also counts how the atoms share the space.", "Our own script averages the atoms' charges, and gives any maximum of the density on a bond between two like atoms of a non-metal or metalloid to those atoms.", "The values leave out spin–orbit coupling.", "The remaining notes are on the crystal's structure and ground state.", "Nearly all the compounds of At from which the hull is built are copies of like elements' compounds, so a missing competing phase is likelier than usual.", "Spin–orbit coupling, left out unless a result names it, is strong in At. In our r²SCAN tests it raised four astatides' formation energies by 0.2 eV per At atom, lowered KAtF₄'s by as much, and narrowed the astatides' gaps by up to 0.9 eV.", "The gap in r²SCAN is typically 20 to 30% too narrow, by our tests.", "With spin–orbit coupling a gap in r²SCAN is usually too narrow, so it needn't be nearer the real one than the gap without."], "values": {"mean_charges_e": {"K": 0.87, "At": 2.77, "O": -1.22}, "mean_basin_volumes_Å3": {"K": 19.4, "At": 15.2, "O": 16.5}}, "structure": {"cell": {"a": 6.185, "c": 7.608}, "sites": [["K", "3a", 0, 0, 0], ["At", "3a", 0, 0, 0.4951], ["O", "9b", 0.1563, 0.8437, 0.3591]], "relaxed_in": "r²SCAN", "starting_structure": "a guess, made by putting other elements into another crystal's structure, with its cell estimated from like compounds, by learned potentials and a fit to DFT's volumes"}, "ground_state": {"method": "r²SCAN", "program": "our DFT code", "energy_above_hull_meV_per_atom": 0, "magnetic_order": "none"}, "run_times": {"this_property": ["Our DFT code, r²SCAN single point with Bader charges (5 atoms, 500 k-points): 13 s on 4 vCPUs (Intel Xeon)."]}}